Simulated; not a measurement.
{"material": "Pbca ZnAs(010) on P-4m2 Ga₂AsP(100) [zincblende (110)]", "family": "junctions of semiconductors and insulators", "design": {"substrate": "Ga2AsP", "film": "ZnAs", "fit": 1}, "method": "One abrupt interface between two stoichiometric slabs in vacuum, at 0 K, with the film strained to the substrate. Indices are on the axes of each space group's standard setting. Each crystal was relaxed beforehand in r²SCAN+rVV10 in VASP. The learned potential PET-MAD ranked its faces and endings, and with D3 chose the arrangement, and but for magnetic metals and some other magnets set the film's thinning and inner displacements and each slab's far face, which DFT holds as they are. r²SCAN+rVV10 in our DFT code (PAW, 480 eV, dipole correction) relaxed up to 6 Å on each side of the interface, and the same atoms of each slab alone, for up to three pairs of endings. The values are those of the pair with the highest work of separation less the cost of its two cuts, which is the potential's less what the bare slabs gain in DFT. Band edges are those of the unstrained bulk crystals in HSE06, plus any spin–orbit shift, lined up by the atoms' potentials in each slab's middle, and followed to the interface along any field there. The spin–orbit shifts of Ga₂AsP and ZnAs are from r²SCAN in VASP.", "check_against_measurements": {"summary": "The valence offsets were compared with published measurements on 103 pairs, whatever face was measured, and the conduction offsets on 40, many of them derived from measured gaps. They were 0.91 and 0.93 eV off (root mean square). Half of the valence offsets were within 0.38 eV, but 19 missed by over 1 eV, and the worst by 3.9 eV. Sorted afterwards, those with a face that is said to be made neutral by a partly filled plane, or with a warning of a field, did no better than predicting no change, and those with a gap of over 6 eV were about 1.2 eV off. The work and the dipole are unchecked. About a fifth of the library was added after this comparison: most of its magnets, ordered alloys and semimetals, every crystal of over 24 atoms, and those with Pr, Nd or a noble gas.", "properties": {"valence offset": {"bar": "missed, with a mean error in a change of 0.92 eV, against a bar of 0.35 and 1.76 for predicting no change", "least_change_taken_as_resolved": "0.95 eV"}, "conduction offset": {"bar": "missed, with a mean error in a change of 0.70 eV, against a bar of 0.35 and 1.42 for predicting no change", "least_change_taken_as_resolved": "0.95 eV"}}}, "warnings": ["Under this face, Ga₂AsP's ordered cell has planes with unlike shares of As and P, where a random alloy's are alike. So its bare levels and the values belong to this ordering and ending, and needn't be the alloy's.", "Ga₂AsP is a small ordered cell, which stands for a crystal whose mixed atoms are usually disordered. Its gap and band edges may differ from a random one's by a few tenths of an eV.", "Nothing tests how far the two crystals would react in time, or whether this interface could be grown. Other faces, endings or oxygen contents can give very different values."], "caution": "Some of these results are doubtful; see the notes after them.", "substrate": {"formula": "Ga2AsP", "space_group": "P-4m2", "lattice_lengths_A": [3.912, 3.912, 5.561], "face": "(100)", "cells_in_the_ending": 1, "outer_planes_before_relaxing": "GaP, GaAs at 2.0 Å", "on_the_relaxed_bare_face": "each element's outermost atom lies at a depth of 0.0 Å for P, 0.5 Å for Ga and 2.1 Å for As", "hse06_gap_eV": 1.76, "r2scan_rvv10_gap_without_spin_orbit_coupling_eV": 1.45, "spin_orbit_coupling_included": true, "bare_ionisation_energy_eV": 5.4, "bare_electron_affinity_eV": 3.64}, "film": {"formula": "ZnAs", "space_group": "Pbca", "lattice_lengths_A": [5.661, 7.215, 7.531], "face": "(010)", "cells_in_the_ending": 1, "outer_planes_before_relaxing": "Zn₂, As₂ at 0.3 Å, As₂ at 1.4 Å, Zn₂ at 1.7 Å", "on_the_relaxed_bare_face": "each element's outermost atom lies at a depth of 0.0 Å for As and 0.7 Å for Zn", "note": "The lattice lengths are the unstrained crystal's, and the bare levels the strained film's.", "hse06_gap_eV": 0.91, "r2scan_rvv10_gap_without_spin_orbit_coupling_eV": 0.78, "spin_orbit_coupling_included": true, "bare_ionisation_energy_eV": 4.85, "bare_electron_affinity_eV": 3.94}, "fit": "1 cell of ZnAs(010) on 2 of Ga₂AsP(100), with [100] along [001], in 43.5 Å² and 104 atoms; the film is strained by +3.9% and −1.8% in the plane and −0.2% along its normal", "values": {"valence_offset_eV": 0.22, "conduction_offset_eV": -0.63, "work_of_separation_J_per_m2": 1.12, "shortest_distance_across_A": 2.31, "interface_dipole_eV": -0.33, "alignment": "straddling (type I), with the lower conduction edge in ZnAs and the higher valence edge in ZnAs"}, "standard_errors": {}, "definitions": {"valence_offset_eV": "The film's valence edge less the substrate's.", "conduction_offset_eV": "The film's conduction edge less the substrate's.", "work_of_separation_J_per_m2": "The energy to part the interface into two relaxed slabs, with the film still strained.", "shortest_distance_across_A": "The shortest distance between an atom of the substrate and one of the film.", "interface_dipole_eV": "How far joining raises the film's levels against the substrate's, from where a common vacuum level puts them."}, "search": ["the learned potential PET-MAD, with D3's dispersion, relaxed 32 placings of 2 pairs of endings, and has a work of separation of 1.14 J/m² for this one", "Ga₂AsP ends, before relaxing and in one cell of its face, in GaP, GaAs at 2.0 Å", "ZnAs ends, before relaxing and in one cell of its face, in Zn₂, As₂ at 0.3 Å, As₂ at 1.4 Å, Zn₂ at 1.7 Å", "Ga₂AsP's indices are on its ordered cell's axes, and its (100) is the (110) face of its parent zincblende"], "other_endings": ["in the same DFT with Ga₂AsP ending in GaAs, GaP at 2.0 Å, which ranks 0.11 J/m² behind: valence offset +0.23 eV, conduction offset −0.62 eV, dipole −0.29 eV and work of separation 1.00 J/m², with a bare ionisation energy of 5.38 eV for Ga₂AsP and Zn–Ga nearest across (its joined cell's furthest atom, of Zn, moved 0.24 Å)"], "bonding": "shortest distance across 2.31 Å (Zn–P, the film's atom first); contacts within 1.17 times their covalent radii and 0.7 Å of both atoms' shortest: Zn–P 2.3 per nm² at 2.31 Å, Zn–Ga 2.3 per nm² at 2.33 Å, As–P 2.3 per nm² at 2.37 Å, As–Ga 2.3 per nm² at 2.54 Å", "structure": {"cell_A": [[0.0, 5.561, 0.0], [-7.824, 0.0, 0.0], [0.0, 0.0, 60.48]], "symbols": "Ga As Ga P Ga As Ga P Ga As Ga P Ga As Ga P Ga As Ga P Ga As Ga P Ga As Ga P Ga As Ga P Ga As Ga P Ga As Ga P Ga As Ga P Ga As Ga P Zn Zn As As As As Zn Zn Zn Zn As As As As Zn Zn Zn Zn As As As As Zn Zn Zn Zn As As As As Zn Zn Zn Zn As As As As Zn Zn Zn Zn As As As As Zn Zn Zn Zn As As As As Zn Zn", "substrate_atoms": 48, "positions_from_the_learned_potential_A": [[-1.96, 4.55, 7.53], [-3.91, 0.17, 6.79], [-3.91, 1.43, 8.91], [-1.95, 2.78, 9.06], [-1.95, 4.15, 11.01], [-3.91, 0.04, 10.95], [-3.91, 1.44, 12.94], [-1.96, 2.78, 12.94], [-1.96, 4.12, 14.89], [-3.91, 0.0, 14.89], [-3.91, 1.44, 16.85], [-1.96, 2.78, 16.85], [-1.96, 4.12, 18.81], [-3.91, 0.0, 18.81], [-3.91, 1.44, 20.76], [-1.96, 2.78, 20.76], [-1.96, 4.12, 22.72], [-3.91, 0.0, 22.72], [-3.9, 1.43, 24.67], [-1.97, 2.8, 24.71], [-1.98, 4.16, 26.68], [-3.93, 0.02, 26.65], [-4.02, 1.43, 28.61], [-1.96, 2.66, 28.59], [-5.87, 4.55, 7.53], [-7.82, 0.17, 6.79], [-7.82, 1.43, 8.91], [-5.86, 2.78, 9.06], [-5.86, 4.15, 11.01], [-7.82, 0.04, 10.95], [0.0, 1.44, 12.94], [-5.87, 2.78, 12.94], [-5.87, 4.12, 14.89], [0.0, 0.0, 14.89], [0.0, 1.44, 16.85], [-5.87, 2.78, 16.85], [-5.87, 4.12, 18.81], [0.0, 0.0, 18.81], [0.0, 1.44, 20.76], [-5.87, 2.78, 20.76], [-5.87, 4.12, 22.72], [0.0, 0.0, 22.72], [-0.02, 1.44, 24.66], [-5.87, 2.76, 24.63], [-5.85, 4.12, 26.54], [-7.82, 5.52, 26.58], [-7.77, 1.36, 28.5], [-5.91, 2.84, 28.47], [-1.94, 0.52, 53.0], [-3.9, 3.3, 52.99], [-0.21, 4.47, 53.69], [-5.63, 1.69, 53.69], [-1.59, 2.94, 52.35], [-4.24, 0.16, 52.35], [-7.41, 0.93, 52.11], [-6.24, 3.72, 52.11], [-1.99, 3.89, 50.11], [-3.84, 1.1, 50.11], [-0.15, 0.16, 49.83], [-5.67, 2.94, 49.83], [-1.75, 1.68, 48.8], [-4.09, 4.45, 48.79], [-7.73, 3.49, 48.53], [-5.91, 0.73, 48.52], [-2.0, 0.73, 46.53], [-3.82, 3.5, 46.52], [-0.17, 4.45, 46.26], [-5.66, 1.68, 46.26], [-1.75, 2.95, 45.19], [-4.09, 0.16, 45.19], [-7.75, 1.11, 44.92], [-5.93, 3.91, 44.92], [-2.02, 3.91, 42.93], [-3.83, 1.11, 42.93], [-0.17, 0.16, 42.66], [-5.66, 2.95, 42.66], [-1.75, 1.68, 41.6], [-4.09, 4.45, 41.59], [-7.73, 3.49, 41.33], [-5.91, 0.73, 41.32], [-2.0, 0.73, 39.33], [-3.82, 3.5, 39.33], [-0.17, 4.45, 39.07], [-5.66, 1.68, 39.06], [-1.75, 2.95, 37.99], [-4.09, 0.16, 38.0], [-7.75, 1.11, 37.72], [-5.93, 3.91, 37.72], [-2.02, 3.91, 35.73], [-3.83, 1.11, 35.73], [-0.17, 0.16, 35.46], [-5.66, 2.95, 35.47], [-1.78, 1.66, 34.38], [-4.09, 4.48, 34.42], [-7.76, 3.46, 34.2], [-5.91, 0.73, 34.19], [-1.99, 0.63, 32.12], [-3.88, 3.59, 32.16], [-0.19, 4.36, 31.91], [-5.58, 1.76, 31.99], [-1.83, 2.85, 30.95], [-4.16, 0.21, 30.8], [-7.52, 0.91, 30.77], [-5.97, 3.97, 30.48]], "relaxed_positions_A": [[-1.96, 4.55, 7.53], [-3.91, 0.17, 6.79], [-3.91, 1.43, 8.91], [-1.95, 2.78, 9.06], [-1.95, 4.15, 11.01], [-3.91, 0.04, 10.95], [-3.91, 1.44, 12.94], [-1.96, 2.78, 12.94], [-1.96, 4.12, 14.89], [-3.91, 0.0, 14.89], [-3.91, 1.44, 16.85], [-1.96, 2.78, 16.85], [-1.96, 4.12, 18.81], [-3.91, 0.0, 18.81], [-3.91, 1.44, 20.76], [-1.96, 2.78, 20.76], [-1.96, 4.12, 22.72], [-3.91, 0.0, 22.72], [-3.89, 1.44, 24.67], [-1.96, 2.8, 24.72], [-1.97, 4.16, 26.7], [-3.91, 0.03, 26.65], [-4.0, 1.45, 28.62], [-1.93, 2.66, 28.61], [-5.87, 4.55, 7.53], [-7.82, 0.17, 6.79], [-7.82, 1.43, 8.91], [-5.86, 2.78, 9.06], [-5.86, 4.15, 11.01], [-7.82, 0.04, 10.95], [0.0, 1.44, 12.94], [-5.87, 2.78, 12.94], [-5.87, 4.12, 14.89], [0.0, 0.0, 14.89], [0.0, 1.44, 16.85], [-5.87, 2.78, 16.85], [-5.87, 4.12, 18.81], [0.0, 0.0, 18.81], [0.0, 1.44, 20.76], [-5.87, 2.78, 20.76], [-5.87, 4.12, 22.72], [0.0, 0.0, 22.72], [-0.02, 1.45, 24.67], [-5.86, 2.76, 24.64], [-5.83, 4.13, 26.55], [-7.81, 5.53, 26.58], [-7.75, 1.34, 28.53], [-5.9, 2.83, 28.47], [-1.95, 0.5, 53.05], [-3.92, 3.28, 53.05], [-0.22, 4.45, 53.75], [-5.64, 1.67, 53.75], [-1.61, 2.92, 52.41], [-4.26, 0.14, 52.41], [-7.43, 0.91, 52.17], [-6.26, 3.7, 52.17], [-2.01, 3.87, 50.16], [-3.86, 1.08, 50.16], [-0.17, 0.14, 49.89], [-5.69, 2.92, 49.89], [-1.77, 1.66, 48.85], [-4.1, 4.43, 48.84], [-7.75, 3.47, 48.58], [-5.93, 0.71, 48.58], [-2.02, 0.71, 46.59], [-3.84, 3.48, 46.58], [-0.19, 4.43, 46.32], [-5.68, 1.66, 46.31], [-1.77, 2.93, 45.25], [-4.11, 0.14, 45.25], [-7.76, 1.09, 44.98], [-5.95, 3.89, 44.98], [-2.04, 3.89, 42.99], [-3.85, 1.09, 42.99], [-0.19, 0.14, 42.72], [-5.68, 2.93, 42.72], [-1.77, 1.66, 41.66], [-4.1, 4.43, 41.65], [-7.75, 3.47, 41.39], [-5.93, 0.71, 41.38], [-2.02, 0.71, 39.39], [-3.84, 3.48, 39.38], [-0.19, 4.43, 39.12], [-5.68, 1.66, 39.12], [-1.77, 2.93, 38.05], [-4.11, 0.14, 38.05], [-7.76, 1.09, 37.78], [-5.95, 3.89, 37.78], [-2.04, 3.89, 35.79], [-3.85, 1.09, 35.79], [-0.19, 0.14, 35.52], [-5.68, 2.93, 35.52], [-1.79, 1.64, 34.44], [-4.11, 4.45, 34.48], [-7.77, 3.43, 34.23], [-5.92, 0.7, 34.23], [-2.0, 0.64, 32.14], [-3.93, 3.61, 32.17], [-0.22, 4.35, 31.97], [-5.59, 1.75, 32.05], [-1.86, 2.87, 30.98], [-4.17, 0.21, 30.83], [-7.53, 0.9, 30.81], [-6.02, 3.99, 30.47]], "largest_force_eV_per_A": 0.014}, "notes_on_the_results": {"warnings": ["The comparison with measurements had no search of the whole zone, and took every spin–orbit shift from r²SCAN, so it doesn't test how the edges of ZnAs are found here."]}, "run_times": ["structure search with the learned potential PET-MAD and D3 (104 atoms): 217 s on 16 vCPUs (AMD EPYC).", "r²SCAN+rVV10 potentials and edges of a bulk crystal in our DFT code, 2 runs (4 to 16 atoms): 7 s each on 16 vCPUs (AMD EPYC, Intel Xeon).", "HSE06 band edges of a bulk crystal in our DFT code, 2 runs (4 to 16 atoms): 6 to 13 s each on 16 vCPUs (AMD EPYC).", "r²SCAN+rVV10 relaxation of a slab in our DFT code, 5 runs (48 to 104 atoms): 25 to 508 s each on 16 vCPUs (AMD EPYC, Intel Xeon).", "r²SCAN+rVV10 single point of a slab in our DFT code, 5 runs (48 to 104 atoms): 26 to 366 s each on 16 vCPUs (AMD EPYC, Intel Xeon).", "HSE06 band edges of Ga₂AsP, at listed points and over the zone, in our DFT code (4 atoms): 11 s on 16 vCPUs (Intel Xeon).", "HSE06 band edges of ZnAs, at listed points and over the zone, in our DFT code (16 atoms): 15 s on 16 vCPUs (AMD EPYC)."]}